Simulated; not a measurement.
{"series": "N₂ molecules in amorphous In–Ga–Zn oxides in which Zn is 1/5 of the cations", "what_changes": "how much of the rest is Ga, in place of In, and the rate of cooling where the members' names differ in it", "about": "These values are gathered from the members' own records, and the series may have further members that aren't given here. A pair of members is compared in the methods that have both. The methods disagree on it if two put it in opposite orders, each by more than any stated margin, and it's otherwise too close to tell if one is within that margin. Signs are counted likewise. A percentage is null where the mean size is within the margin. Agreement between methods doesn't show that they're right.", "quantities": [{"quantity": "the mean over sites of the barrier of the lowest hop found at charge 0 (N₂ moves to another place), in eV", "methods_and_checks": ["Plane-wave PAW DFT in our DFT code, in periodic amorphous cells of about 72 metal atoms that a learned potential quenched and r²SCAN relaxed. r²SCAN found the structures, and the hybrids are single points there. DD-PBE0 has 1/ε∞ of exact exchange, and HISS is a double range-separated hybrid. Each site is an O that was chosen beside its cell's widest void. \"HSE06, relaxed\" is no single point, but has each structure converged again in HSE06. At each charge DFT relaxed starting structures about the site. Where a first round of those gave a form of the wanted sort, with an even number of electrons, a learned potential proposed more. The lowest form of that sort was taken, which needn't be the lowest in the cell. Where hops were searched, it then settled, step by step, into any lower minimum that it reaches with its charge kept, either over less than 0.2 eV or, if that minimum is no hop away, by a way no higher than its lowest hop. The film wasn't annealed about it. Only whole, neutral N₂ was searched. The first starts lay within about 3.5 Å of the chosen O, and were followed wherever they relaxed to. No dispersion correction was added, which would lower a molecule's energy in the film. Its turning and rattling are treated as harmonic vibrations, which is crude in a wide void. A hop moves the defect by over 1.5 Å, or changes which anions are bonded to each other. It keeps its charge all the way, and in r²SCAN has a barrier back of at least 0.15 eV. Ways on which the charge leaves for a band weren't aimed at, and don't count. A hop may only cross the void that it's in, and leaving that can take several times as much, so the lowest doesn't show how mobile it is. It starts beside its cell's widest void, so the barriers to leaving that are probably higher than those between narrower places. A hop's barrier is r²SCAN's highest saddle over the start, with no zero-point energy or correction for images. Where it has several, those within 0.1 eV of that one were tested too, and some lower ones, as where its prefactor is large. Its rate adds the waiting time over any of them that lengthens the wait by a quarter or more in some method. An untested one may still be the slowest. A rate is along that one way, and counts no time in any minimum but the start. A hop's end may fall further. A single hop may be undone, so these aren't the activation energies of diffusion. A hop is a site's lowest of its sort in r²SCAN, even where the defect would sooner ionise. A site has no value where none of that sort was converged, and may have none where its search suggests a lower one, so those that have one needn't be typical. Nor has it one in a method in which the hop is shallow, with a filled level at its start or a counted saddle over the conduction edge or within 0.3 eV of it. Of a site's hops that end with the same sort of bonds among anions, only the lowest counts, and none does where a lower way was left unjoined. Two sites that lead to one form and hop count once. The methods share their sites, so they can agree on a difference that is only the sites' scatter. At 14 sites of seven such defects in two compositions, r²SCAN's search was repeated with about twice the starts and paths. Two, of F and Cl in an O's place, found lower starts and hadn't ended. Of the others' 14 lowest barriers, eight stayed within 0.05 eV, and six fell, by 3 to 23%, so a lower hop is often missed. Converged again in cells four times as large, in r²SCAN at the lower cutoff, 13 barriers moved by 0.06 eV (root mean square; 4% of their mean), and one of them by about 20%. Another, which moves 26 atoms, didn't converge there. At the same structures, 94 r²SCAN barriers, none of them O₂'s, differed in VASP by 0.05 eV (root mean square; 4% of their mean), and the oxide ion's by 9%. Against the RPA at the same structures, 131 barriers of F, Cl, N₂ and the oxide ion differed by 8% in r²SCAN, 4% in HSE06, 5% in DD-PBE0 and 14% in HISS (root mean squares, over their mean of 1.3 eV). These defects' prefactors weren't tested, and nor was the harmonic approximation. We know of no measured barrier or rate that is surely this defect's, so these values are unchecked."], "members": [{"member": "In:Ga:Zn = 3:1:1, cooled at 10 K/ps", "note": "Over 7 of 8 sites, with a standard error of about 0.28.", "r²SCAN": 2.26, "HSE06": 2.27, "DD-PBE0": 2.27, "HISS": 2.29, "HSE06, relaxed": 2.26}, {"member": "In:Ga:Zn = 2:2:1, cooled at 10 K/ps", "note": "Over 6 of 8 sites, with a standard error of about 0.16. Those that have it needn't be typical.", "r²SCAN": 1.29, "HSE06": 1.35, "DD-PBE0": 1.36, "HISS": 1.45, "HSE06, relaxed": 1.35}], "agreement": {"margin": 0.4, "all methods": {"on_each_member's_sign": {"agree": 2, "disagree": 0}, "on_each_pair's_order": {"agree": 1, "disagree": 0}}, "HSE06 against r²SCAN": {"on_each_member's_sign": {"agree": 2, "disagree": 0}, "on_each_pair's_order": {"agree": 1, "disagree": 0}, "mean_difference": 0.035, "mean_absolute_difference_as_percent_of_the_mean_size": 2.0, "mean_absolute_difference_in_changes_between_members_as_percent_of_their_mean_size": 5.2}, "DD-PBE0 against r²SCAN": {"on_each_member's_sign": {"agree": 2, "disagree": 0}, "on_each_pair's_order": {"agree": 1, "disagree": 0}, "mean_difference": 0.04, "mean_absolute_difference_as_percent_of_the_mean_size": 2.3, "mean_absolute_difference_in_changes_between_members_as_percent_of_their_mean_size": 6.2}, "HISS against r²SCAN": {"on_each_member's_sign": {"agree": 2, "disagree": 0}, "on_each_pair's_order": {"agree": 1, "disagree": 0}, "mean_difference": 0.095, "mean_absolute_difference_as_percent_of_the_mean_size": 5.4, "mean_absolute_difference_in_changes_between_members_as_percent_of_their_mean_size": 13.4}, "HSE06, relaxed against r²SCAN": {"on_each_member's_sign": {"agree": 2, "disagree": 0}, "on_each_pair's_order": {"agree": 1, "disagree": 0}, "mean_difference": 0.03, "mean_absolute_difference_as_percent_of_the_mean_size": 1.7, "mean_absolute_difference_in_changes_between_members_as_percent_of_their_mean_size": 6.2}}}, {"quantity": "the mean over sites of log10 of the rate per second of the lowest hop found at charge 0 (N₂ moves to another place), at 400 °C", "methods_and_checks": ["Plane-wave PAW DFT in our DFT code, in periodic amorphous cells of about 72 metal atoms that a learned potential quenched and r²SCAN relaxed. r²SCAN found the structures, and the hybrids are single points there. DD-PBE0 has 1/ε∞ of exact exchange, and HISS is a double range-separated hybrid. Each site is an O that was chosen beside its cell's widest void. \"HSE06, relaxed\" is no single point, but has each structure converged again in HSE06. At each charge DFT relaxed starting structures about the site. Where a first round of those gave a form of the wanted sort, with an even number of electrons, a learned potential proposed more. The lowest form of that sort was taken, which needn't be the lowest in the cell. Where hops were searched, it then settled, step by step, into any lower minimum that it reaches with its charge kept, either over less than 0.2 eV or, if that minimum is no hop away, by a way no higher than its lowest hop. The film wasn't annealed about it. Only whole, neutral N₂ was searched. The first starts lay within about 3.5 Å of the chosen O, and were followed wherever they relaxed to. No dispersion correction was added, which would lower a molecule's energy in the film. Its turning and rattling are treated as harmonic vibrations, which is crude in a wide void. A hop moves the defect by over 1.5 Å, or changes which anions are bonded to each other. It keeps its charge all the way, and in r²SCAN has a barrier back of at least 0.15 eV. Ways on which the charge leaves for a band weren't aimed at, and don't count. A hop may only cross the void that it's in, and leaving that can take several times as much, so the lowest doesn't show how mobile it is. It starts beside its cell's widest void, so the barriers to leaving that are probably higher than those between narrower places. A hop's barrier is r²SCAN's highest saddle over the start, with no zero-point energy or correction for images. Where it has several, those within 0.1 eV of that one were tested too, and some lower ones, as where its prefactor is large. Its rate adds the waiting time over any of them that lengthens the wait by a quarter or more in some method. An untested one may still be the slowest. A rate is along that one way, and counts no time in any minimum but the start. A hop's end may fall further. A single hop may be undone, so these aren't the activation energies of diffusion. A hop is a site's lowest of its sort in r²SCAN, even where the defect would sooner ionise. A site has no value where none of that sort was converged, and may have none where its search suggests a lower one, so those that have one needn't be typical. Nor has it one in a method in which the hop is shallow, with a filled level at its start or a counted saddle over the conduction edge or within 0.3 eV of it. Of a site's hops that end with the same sort of bonds among anions, only the lowest counts, and none does where a lower way was left unjoined. Rates are from harmonic transition-state theory with quantum modes and no thermal expansion, times Skodje and Truhlar's tunnelling factor for a parabolic barrier. A prefactor is one saddle's rate divided by exp(−barrier/kT), so it includes the zero-point energy, which the barrier leaves out. Every method's rate has r²SCAN's prefactor, in which any other mode within 15 cm⁻¹ of zero counts as 15. Two sites that lead to one form and hop count once. The methods share their sites, so they can agree on a difference that is only the sites' scatter. At 14 sites of seven such defects in two compositions, r²SCAN's search was repeated with about twice the starts and paths. Two, of F and Cl in an O's place, found lower starts and hadn't ended. Of the others' 14 lowest barriers, eight stayed within 0.05 eV, and six fell, by 3 to 23%, so a lower hop is often missed. Converged again in cells four times as large, in r²SCAN at the lower cutoff, 13 barriers moved by 0.06 eV (root mean square; 4% of their mean), and one of them by about 20%. Another, which moves 26 atoms, didn't converge there. At the same structures, 94 r²SCAN barriers, none of them O₂'s, differed in VASP by 0.05 eV (root mean square; 4% of their mean), and the oxide ion's by 9%. Against the RPA at the same structures, 131 barriers of F, Cl, N₂ and the oxide ion differed by 8% in r²SCAN, 4% in HSE06, 5% in DD-PBE0 and 14% in HISS (root mean squares, over their mean of 1.3 eV). These defects' prefactors weren't tested, and nor was the harmonic approximation. We know of no measured barrier or rate that is surely this defect's, so these values are unchecked."], "members": [{"member": "In:Ga:Zn = 3:1:1, cooled at 10 K/ps", "note": "Over 6 of 8 sites, with a standard error of about 2.57. Those that have it needn't be typical.", "r²SCAN": -4.4, "HSE06": -4.6, "DD-PBE0": -4.6, "HISS": -4.8, "HSE06, relaxed": -4.5}, {"member": "In:Ga:Zn = 2:2:1, cooled at 10 K/ps", "note": "Over 6 of 8 sites, with a standard error of about 1.33. Those that have it needn't be typical.", "r²SCAN": 2.9, "HSE06": 2.4, "DD-PBE0": 2.3, "HISS": 1.7, "HSE06, relaxed": 2.5}], "agreement": {"margin": 3.64, "all methods": {"on_each_member's_sign": {"agree": 1, "disagree": 0, "too_close_to_tell": 1}, "on_each_pair's_order": {"agree": 1, "disagree": 0}}, "HSE06 against r²SCAN": {"on_each_member's_sign": {"agree": 1, "disagree": 0, "too_close_to_tell": 1}, "on_each_pair's_order": {"agree": 1, "disagree": 0}, "mean_difference": -0.35, "mean_absolute_difference_as_percent_of_the_mean_size": 9.6, "mean_absolute_difference_in_changes_between_members_as_percent_of_their_mean_size": 4.1}, "DD-PBE0 against r²SCAN": {"on_each_member's_sign": {"agree": 1, "disagree": 0, "too_close_to_tell": 1}, "on_each_pair's_order": {"agree": 1, "disagree": 0}, "mean_difference": -0.4, "mean_absolute_difference_as_percent_of_the_mean_size": 11.0, "mean_absolute_difference_in_changes_between_members_as_percent_of_their_mean_size": 5.5}, "HISS against r²SCAN": {"on_each_member's_sign": {"agree": 1, "disagree": 0, "too_close_to_tell": 1}, "on_each_pair's_order": {"agree": 1, "disagree": 0}, "mean_difference": -0.8, "mean_absolute_difference_as_percent_of_the_mean_size": 21.9, "mean_absolute_difference_in_changes_between_members_as_percent_of_their_mean_size": 11.0}, "HSE06, relaxed against r²SCAN": {"on_each_member's_sign": {"agree": 1, "disagree": 0, "too_close_to_tell": 1}, "on_each_pair's_order": {"agree": 1, "disagree": 0}, "mean_difference": -0.25, "mean_absolute_difference_as_percent_of_the_mean_size": 6.8, "mean_absolute_difference_in_changes_between_members_as_percent_of_their_mean_size": 4.1}}}, {"quantity": "the mean over sites of the formation energy at charge 0, in eV", "methods_and_checks": ["Plane-wave PAW DFT in our DFT code, in periodic amorphous cells of about 72 metal atoms that a learned potential quenched and r²SCAN relaxed. r²SCAN found the structures, and the hybrids are single points there. DD-PBE0 has 1/ε∞ of exact exchange, and HISS is a double range-separated hybrid. Each site is an O that was chosen beside its cell's widest void. \"HSE06, relaxed\" is no single point, but has each structure converged again in HSE06. At each charge DFT relaxed starting structures about the site. Where a first round of those gave a form of the wanted sort, with an even number of electrons, a learned potential proposed more. The lowest form of that sort was taken, which needn't be the lowest in the cell. Where hops were searched, it then settled, step by step, into any lower minimum that it reaches with its charge kept, either over less than 0.2 eV or, if that minimum is no hop away, by a way no higher than its lowest hop. The film wasn't annealed about it. Only whole, neutral N₂ was searched. The first starts lay within about 3.5 Å of the chosen O, and were followed wherever they relaxed to. No dispersion correction was added, which would lower a molecule's energy in the film. Its turning and rattling are treated as harmonic vibrations, which is crude in a wide void. A formation energy counts from the free molecule at rest. A site that has no such form, as one that traps nothing, has no value. Two sites that lead to one form count once. The methods share their sites, so they can agree on a difference that is only the sites' scatter. At 30 sites of ten such defects in three compositions, r²SCAN's search was repeated with up to twice the starts and other random shakes. Of their 55 forms, 51 kept their energy within 0.05 eV. The other four differed by 0.3 to 0.5 eV (20 to 35% of r²SCAN's mean gap), two each way, so a search can miss a lower form. In cells four times as large, relaxed again in r²SCAN at the lower cutoff and with no new search, 55 formation energies moved by 0.13 eV, and 39 levels by 0.12 (root mean squares; both about 9% of that gap). Those of charged added O, of two holes and of two trapped electrons moved by up to 0.5. At the same structures, 16 r²SCAN levels differed in VASP by 0.04 eV, and 47 formation energies by 0.08 (root mean squares; 3 and 6% of that gap). No energy or level of this defect in an amorphous film was compared with a measurement, so those and their trends with composition are unchecked."], "members": [{"member": "In:Ga:Zn = 3:1:1, cooled at 10 K/ps", "note": "Over 8 of 8 sites, with a standard error of about 0.15. Hops were searched at 8 sites, which lets a form settle lower.", "r²SCAN": 0.85, "HSE06": 1.22, "DD-PBE0": 1.19, "HISS": 1.07, "HSE06, relaxed": 1.21}, {"member": "In:Ga:Zn = 2:2:1, cooled at 10 K/ps", "note": "Over 8 of 8 sites, with a standard error of about 0.16. Hops were searched at 7 sites, which lets a form settle lower.", "r²SCAN": 0.72, "HSE06": 1.07, "DD-PBE0": 1.03, "HISS": 0.92, "HSE06, relaxed": 1.07}], "agreement": {"margin": 0.23, "all methods": {"on_each_member's_sign": {"agree": 2, "disagree": 0}, "on_each_pair's_order": {"agree": 0, "disagree": 0, "too_close_to_tell": 1}}, "HSE06 against r²SCAN": {"on_each_member's_sign": {"agree": 2, "disagree": 0}, "on_each_pair's_order": {"agree": 0, "disagree": 0, "too_close_to_tell": 1}, "mean_difference": 0.36, "mean_absolute_difference_as_percent_of_the_mean_size": 45.9, "mean_absolute_difference_in_changes_between_members_as_percent_of_their_mean_size": null}, "DD-PBE0 against r²SCAN": {"on_each_member's_sign": {"agree": 2, "disagree": 0}, "on_each_pair's_order": {"agree": 0, "disagree": 0, "too_close_to_tell": 1}, "mean_difference": 0.325, "mean_absolute_difference_as_percent_of_the_mean_size": 41.4, "mean_absolute_difference_in_changes_between_members_as_percent_of_their_mean_size": null}, "HISS against r²SCAN": {"on_each_member's_sign": {"agree": 2, "disagree": 0}, "on_each_pair's_order": {"agree": 0, "disagree": 0, "too_close_to_tell": 1}, "mean_difference": 0.21, "mean_absolute_difference_as_percent_of_the_mean_size": 26.8, "mean_absolute_difference_in_changes_between_members_as_percent_of_their_mean_size": null}, "HSE06, relaxed against r²SCAN": {"on_each_member's_sign": {"agree": 2, "disagree": 0}, "on_each_pair's_order": {"agree": 0, "disagree": 0, "too_close_to_tell": 1}, "mean_difference": 0.355, "mean_absolute_difference_as_percent_of_the_mean_size": 45.2, "mean_absolute_difference_in_changes_between_members_as_percent_of_their_mean_size": null}}}]}